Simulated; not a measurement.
{"material": "Fm-3m ZrO₂(111) on P6₃/mmc MoTe₂(0001)", "family": "junctions of semiconductors and insulators", "design": {"substrate": "MoTe2", "film": "ZrO2 Fm-3m", "fit": 1}, "method": "One abrupt interface between two stoichiometric slabs in vacuum, at 0 K, with the film strained to the substrate. Indices are on the axes of each space group's standard setting. Each crystal was relaxed beforehand in r²SCAN+rVV10 in VASP. The learned potential PET-MAD ranked its faces and endings, and with D3 chose the arrangement, and but for magnetic metals and some other magnets set the film's thinning and inner displacements and each slab's far face, which DFT holds as they are. r²SCAN+rVV10 in our DFT code (PAW, 480 eV, dipole correction) relaxed up to 6 Å on each side of the interface, and the same atoms of each slab alone, for up to three pairs of endings. The values are those of the pair with the highest work of separation less the cost of its two cuts, which is the potential's less what the bare slabs gain in DFT. Band edges are those of the unstrained bulk crystals in HSE06, plus any spin–orbit shift from r²SCAN in VASP, lined up by the atoms' potentials in each slab's middle, and followed to the interface along any field there.", "check_against_measurements": {"summary": "The valence offsets were compared with published measurements on 103 pairs, whatever face was measured, and the conduction offsets on 40, many of them derived from measured gaps. They were 0.91 and 0.93 eV off (root mean square). Half of the valence offsets were within 0.38 eV, but 19 missed by over 1 eV, and the worst by 3.9 eV. Sorted afterwards, those with a face that is said to be made neutral by a partly filled plane, or with a warning of a field, did no better than predicting no change, and those with a gap of over 6 eV were about 1.2 eV off. The work and the dipole are unchecked. About a fifth of the library was added after this comparison: most of its magnets, ordered alloys and semimetals, every crystal of over 24 atoms, and those with Pr, Nd or a noble gas.", "properties": {"valence offset": {"bar": "missed, with a mean error in a change of 0.92 eV, against a bar of 0.35 and 1.76 for predicting no change", "least_change_taken_as_resolved": "0.95 eV"}, "conduction offset": {"bar": "missed, with a mean error in a change of 0.70 eV, against a bar of 0.35 and 1.42 for predicting no change", "least_change_taken_as_resolved": "0.95 eV"}}}, "known_limit": "Our DFT code often warns that a k-mesh, which is shifted off Γ, lacks the crystal's symmetry. For 107 bulk crystals with that warning, the HSE06 gaps were within 0.1 eV of VASP's. Its effect on the slabs is untested.", "warnings": ["Nothing tests how far the two crystals would react in time, or whether this interface could be grown. Other faces, endings or oxygen contents can give very different values."], "substrate": {"formula": "MoTe2", "space_group": "P6_3/mmc", "lattice_lengths_A": [3.546, 3.546, 14.239], "face": "(0001)", "cells_in_the_ending": 1, "outer_planes_before_relaxing": "Te, Mo at 1.8 Å", "on_the_relaxed_bare_face": "each element's outermost atom lies at a depth of 0.0 Å for Te and 1.8 Å for Mo", "hse06_gap_eV": 1.21, "r2scan_rvv10_gap_without_spin_orbit_coupling_eV": 0.9, "spin_orbit_coupling_included": true, "bare_ionisation_energy_eV": 5.14, "bare_electron_affinity_eV": 3.93}, "film": {"formula": "ZrO2", "space_group": "Fm-3m", "lattice_lengths_A": [5.081, 5.081, 5.081], "face": "(111)", "cells_in_the_ending": 1, "outer_planes_before_relaxing": "O, Zr at 0.7 Å, O at 1.5 Å, O at 2.9 Å", "on_the_relaxed_bare_face": "each element's outermost atom lies at a depth of 0.0 Å for O and 0.8 Å for Zr", "note": "The lattice lengths are the unstrained crystal's, and the bare levels the strained film's.", "hse06_gap_eV": 5.0, "r2scan_rvv10_gap_without_spin_orbit_coupling_eV": 3.89, "spin_orbit_coupling_included": true, "bare_ionisation_energy_eV": 7.96, "bare_electron_affinity_eV": 2.96}, "fit": "1 cell of ZrO₂(111) on 1 of MoTe₂(0001), with [1-10] along [11-20], in 10.9 Å² and 33 atoms; the film is strained by −1.3% and −1.3% in the plane and +1.6% along its normal", "values": {"valence_offset_eV": -2.38, "conduction_offset_eV": 1.41, "work_of_separation_J_per_m2": 0.47, "shortest_distance_across_A": 3.44, "interface_dipole_eV": 0.44, "alignment": "straddling (type I), with the lower conduction edge in MoTe₂ and the higher valence edge in MoTe₂"}, "standard_errors": {}, "definitions": {"valence_offset_eV": "The film's valence edge less the substrate's.", "conduction_offset_eV": "The film's conduction edge less the substrate's.", "work_of_separation_J_per_m2": "The energy to part the interface into two relaxed slabs, with the film still strained.", "shortest_distance_across_A": "The shortest distance between an atom of the substrate and one of the film.", "interface_dipole_eV": "How far joining raises the film's levels against the substrate's, from where a common vacuum level puts them."}, "search": ["the learned potential PET-MAD, with D3's dispersion, relaxed 32 placings, and has a work of separation of 0.64 J/m² for this one", "MoTe₂ ends, before relaxing and in one cell of its face, in Te, Mo at 1.8 Å", "ZrO₂ ends, before relaxing and in one cell of its face, in O, Zr at 0.7 Å, O at 1.5 Å, O at 2.9 Å"], "other_endings": [], "bonding": "shortest distance across 3.44 Å (O–Te, the film's atom first); contacts within 1.17 times their covalent radii and 0.7 Å of both atoms' shortest: Zr–Te 9.2 per nm² at 3.57 Å", "structure": {"cell_A": [[3.546, 0.0, 0.0], [-1.773, 3.071, 0.0], [0.0, 0.0, 60.48]], "symbols": "Te Mo Te Te Mo Te Te Mo Te Te Mo Te O Zr O O Zr O O Zr O O Zr O O Zr O O Zr O O Zr O", "substrate_atoms": 12, "positions_from_the_learned_potential_A": [[1.77, 1.02, 6.74], [-0.01, 2.05, 8.53], [1.77, 1.02, 10.33], [0.0, 2.05, 13.8], [1.77, 1.02, 15.6], [0.0, 2.05, 17.39], [1.77, 1.02, 20.92], [0.0, 2.05, 22.72], [1.77, 1.02, 24.51], [-0.01, 2.05, 28.0], [1.76, 1.02, 29.8], [-0.01, 2.05, 31.58], [1.76, 1.02, 53.74], [-0.02, 2.03, 52.92], [1.76, 3.06, 52.16], [-0.01, 2.04, 50.74], [1.75, 3.06, 49.98], [1.76, 1.02, 49.23], [1.76, 3.07, 47.76], [1.76, 1.02, 47.01], [-0.01, 2.04, 46.25], [1.76, 1.02, 44.78], [-0.01, 2.04, 44.03], [1.76, 3.07, 43.27], [-0.01, 2.04, 41.8], [1.76, 3.07, 41.05], [1.76, 1.02, 40.29], [1.76, 3.06, 38.81], [1.76, 1.02, 38.09], [-0.01, 2.04, 37.31], [1.76, 1.02, 35.89], [-0.02, 2.03, 35.15], [1.76, 3.07, 34.32]], "relaxed_positions_A": [[1.77, 1.02, 6.74], [-0.01, 2.05, 8.53], [1.77, 1.02, 10.33], [0.0, 2.05, 13.8], [1.77, 1.02, 15.6], [0.0, 2.05, 17.39], [1.77, 1.02, 20.92], [0.0, 2.05, 22.72], [1.77, 1.02, 24.51], [-0.01, 2.04, 28.0], [1.77, 1.02, 29.79], [-0.01, 2.04, 31.58], [1.76, 1.02, 53.75], [-0.01, 2.03, 52.93], [1.76, 3.06, 52.17], [-0.01, 2.04, 50.76], [1.76, 3.06, 50.0], [1.76, 1.02, 49.25], [1.76, 3.07, 47.78], [1.76, 1.02, 47.02], [-0.01, 2.04, 46.27], [1.76, 1.02, 44.8], [-0.01, 2.04, 44.04], [1.76, 3.07, 43.29], [-0.01, 2.04, 41.82], [1.76, 3.07, 41.06], [1.76, 1.02, 40.31], [1.76, 3.07, 38.83], [1.76, 1.02, 38.08], [-0.01, 2.04, 37.32], [1.76, 1.02, 35.9], [-0.01, 2.04, 35.14], [1.76, 3.07, 34.35]], "largest_force_eV_per_A": 0.006}, "run_times": ["structure search with the learned potential PET-MAD and D3 (33 atoms): 104 s on 16 vCPUs (AMD EPYC).", "r²SCAN+rVV10 potentials and edges of a bulk crystal in our DFT code, 2 runs (3 to 6 atoms): 3 to 4 s each on 16 vCPUs (AMD EPYC).", "HSE06 band edges of a bulk crystal in our DFT code, 2 runs (3 to 6 atoms): 7 to 31 s each on 16 vCPUs (Intel Xeon).", "r²SCAN+rVV10 relaxation of a slab in our DFT code, 3 runs (12 to 33 atoms): 14 to 168 s each on 16 vCPUs (AMD EPYC).", "r²SCAN+rVV10 single point of a slab in our DFT code, 3 runs (12 to 33 atoms): 7 to 41 s each on 16 vCPUs (AMD EPYC, Intel Xeon)."]}